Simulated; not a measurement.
{"formula": "Ba2Cu3F12", "space_group": "P-1", "property": "band gap", "method": {"name": "HSE06, without phonons or spin–orbit coupling", "program": "dft", "known_error": "In our tests on 44 magnetic insulators of 3d metals, HSE06 missed the measured gap, mostly an edge of absorption, by 0.7 eV on average, and was usually too wide."}, "notes": ["Whether the gap is direct is judged in the zone of the magnetic cell, which is twice as large as the crystal's primitive cell and folds its bands.", "HSE06 can hold up moments and open a false gap in a compound of more than divalent copper that is really a metal.", "The remaining notes are on the crystal's structure and ground state.", "r²SCAN can choose the wrong magnetic order, or give one to a crystal that really has none."], "structure": {"cell": {"a": 5.268, "b": 6.831, "c": 7.389, "alpha": 64.28, "beta": 71.01, "gamma": 73.35}, "sites": [["Ba", "2i", 0.2093, 0.2943, 0.2581], ["Cu", "1a", 0, 0, 0], ["Cu", "2i", 0.44, 0.7227, 0.337], ["F", "2i", 0.0503, 0.7179, 1.0001], ["F", "2i", 0.1066, 0.8861, 0.2586], ["F", "2i", 0.254, 0.4637, 0.5418], ["F", "2i", 0.3771, 0.0311, 0.8401], ["F", "2i", 0.3206, 0.8453, 0.5389], ["F", "2i", 0.4686, 0.4074, 0.8554]], "relaxed_in": "r²SCAN", "starting_structure": "a guess, made by putting other elements into another crystal's structure, and relaxing or resizing it with learned potentials"}, "values": {"band_gap_eV": 0.65, "gap_type": "indirect, but nearly direct", "least_direct_gap_eV": 0.66}, "ground_state": {"method": "r²SCAN", "program": "dft", "energy_above_hull_meV_per_atom": 0, "band_gap_eV": 0.11, "magnetic_order": "antiferromagnetic"}, "run_times": {"this_property": ["HSE06 single point with band energies, 2 runs (34 atoms, 18 k-points, spin-polarised): 2.0 min (bands at 6 k-points) and 2.1 min (bands at 7 k-points) on 16 vCPUs (AMD EPYC).", "PBEsol+U single point, 2 runs (34 atoms, 8 k-points, spin-polarised): 18 to 32 s each on 4 vCPUs (AMD EPYC).", "PBEsol+U search for the lowest filling of the orbitals (34 atoms, 8 k-points, spin-polarised, light settings): 54 s on 4 vCPUs (AMD EPYC).", "HSE06 single point with band energies (34 atoms, 18 k-points, bands at 6 k-points, spin-polarised): 22 min on 16 vCPUs (AMD EPYC).", "Together these used 7.0 vCPU-hours."]}}